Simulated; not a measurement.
{"material": "I4₁/a BaWO₄(001) on Pnma CaZrO₃(010)", "family": "junctions of semiconductors and insulators", "design": {"substrate": "CaZrO3", "film": "BaWO4", "fit": 1}, "method": "One abrupt interface between two stoichiometric slabs in vacuum, at 0 K, with the film strained to the substrate. Indices are on the axes of each space group's standard setting. Each crystal was relaxed beforehand in r²SCAN+rVV10 in VASP. The learned potential PET-MAD ranked its faces and endings, and with D3 chose the arrangement, and but for magnetic metals and some other magnets set the film's thinning and inner displacements and each slab's far face, which DFT holds as they are. r²SCAN+rVV10 in our DFT code (PAW, 480 eV, dipole correction) relaxed up to 6 Å on each side of the interface, and the same atoms of each slab alone, for up to three pairs of endings. The values are those of the pair with the highest work of separation less the cost of its two cuts, which is the potential's less what the bare slabs gain in DFT. Band edges are those of the unstrained bulk crystals in HSE06, plus any spin–orbit shift from r²SCAN in VASP, lined up by the atoms' potentials in each slab's middle, and followed to the interface along any field there.", "check_against_measurements": {"summary": "The valence offsets were compared with published measurements on 103 pairs, whatever face was measured, and the conduction offsets on 40, many of them derived from measured gaps. They were 0.91 and 0.93 eV off (root mean square). Half of the valence offsets were within 0.38 eV, but 19 missed by over 1 eV, and the worst by 3.9 eV. Sorted afterwards, those with a face that is said to be made neutral by a partly filled plane, or with a warning of a field, did no better than predicting no change, and those with a gap of over 6 eV were about 1.2 eV off. The work and the dipole are unchecked. About a fifth of the library was added after this comparison: most of its magnets, ordered alloys and semimetals, every crystal of over 24 atoms, and those with Pr, Nd or a noble gas.", "properties": {"valence offset": {"bar": "missed, with a mean error in a change of 0.92 eV, against a bar of 0.35 and 1.76 for predicting no change", "least_change_taken_as_resolved": "0.95 eV"}, "conduction offset": {"bar": "missed, with a mean error in a change of 0.70 eV, against a bar of 0.35 and 1.42 for predicting no change", "least_change_taken_as_resolved": "0.95 eV"}}}, "known_limit": "Our DFT code often warns that a k-mesh, which is shifted off Γ, lacks the crystal's symmetry. For 107 bulk crystals with that warning, the HSE06 gaps were within 0.1 eV of VASP's. Its effect on the slabs is untested.", "warnings": ["Nothing tests how far the two crystals would react in time, or whether this interface could be grown. Other faces, endings or oxygen contents can give very different values."], "caution": "Some of these results are doubtful; see the notes after them.", "substrate": {"formula": "CaZrO3", "space_group": "Pnma", "lattice_lengths_A": [5.766, 7.999, 5.572], "face": "(010)", "cells_in_the_ending": 1, "outer_planes_before_relaxing": "O₂, Zr₂ at 0.5 Å, O₂ at 0.9 Å, Ca₂O₂ at 2.5 Å", "on_the_relaxed_bare_face": "each element's outermost atom lies at a depth of 0.0 Å for O, 0.4 Å for Zr and 2.2 Å for Ca", "hse06_gap_eV": 5.63, "r2scan_rvv10_gap_without_spin_orbit_coupling_eV": 4.57, "spin_orbit_coupling_included": true, "bare_ionisation_energy_eV": 7.04, "bare_electron_affinity_eV": 1.41}, "film": {"formula": "BaWO4", "space_group": "I4_1/a", "lattice_lengths_A": [5.609, 5.609, 12.56], "face": "(001)", "cells_in_the_ending": 1, "outer_planes_before_relaxing": "O₂, BaW at 1.0 Å, O₂ at 2.0 Å", "on_the_relaxed_bare_face": "each element's outermost atom lies at a depth of 0.0 Å for O, 0.9 Å for Ba and 1.0 Å for W", "note": "The lattice lengths are the unstrained crystal's, and the bare levels the strained film's.", "hse06_gap_eV": 6.22, "r2scan_rvv10_gap_without_spin_orbit_coupling_eV": 5.19, "spin_orbit_coupling_included": true, "bare_ionisation_energy_eV": 8.04, "bare_electron_affinity_eV": 1.83}, "fit": "1 cell of BaWO₄(001) on 1 of CaZrO₃(010), with [010] along [001], in 32.1 Å² and 86 atoms; the film is strained by +2.8% and −0.7% in the plane and −2.5% along its normal", "values": {"valence_offset_eV": -1.17, "conduction_offset_eV": -0.58, "work_of_separation_J_per_m2": 1.44, "shortest_distance_across_A": 2.28, "interface_dipole_eV": -0.16, "alignment": "staggered (type II), with the lower conduction edge in BaWO₄ and the higher valence edge in CaZrO₃"}, "standard_errors": {}, "definitions": {"valence_offset_eV": "The film's valence edge less the substrate's.", "conduction_offset_eV": "The film's conduction edge less the substrate's.", "work_of_separation_J_per_m2": "The energy to part the interface into two relaxed slabs, with the film still strained.", "shortest_distance_across_A": "The shortest distance between an atom of the substrate and one of the film.", "interface_dipole_eV": "How far joining raises the film's levels against the substrate's, from where a common vacuum level puts them."}, "search": ["the learned potential PET-MAD, with D3's dispersion, relaxed 32 placings of 2 pairs of endings, and has a work of separation of 1.50 J/m² for this one", "CaZrO₃ ends, before relaxing and in one cell of its face, in O₂, Zr₂ at 0.5 Å, O₂ at 0.9 Å, Ca₂O₂ at 2.5 Å", "BaWO₄ ends, before relaxing and in one cell of its face, in O₂, BaW at 1.0 Å, O₂ at 2.0 Å"], "other_endings": ["in the same DFT with CaZrO₃ ending in Ca₂O₂, O₂ at 1.5 Å, Zr₂ at 2.0 Å, O₂ at 2.5 Å, which ranks 0.26 J/m² behind: valence offset −0.98 eV, conduction offset −0.40 eV, dipole +1.21 eV and work of separation 1.18 J/m², with a bare ionisation energy of 5.85 eV for CaZrO₃ and O–Ca nearest across (its joined cell's furthest atom, of O, moved 0.70 Å; less sure, for a slab that may have changed form)"], "bonding": "shortest distance across 2.28 Å (O–Zr, the film's atom first); contacts within 1.17 times their covalent radii and 0.7 Å of both atoms' shortest: O–Zr 6.2 per nm² at 2.28–2.30 Å, Ba–O 6.2 per nm² at 2.61–3.04 Å", "structure": {"cell_A": [[5.572, 0.0, 0.0], [0.0, 5.766, 0.0], [0.0, 0.0, 50.4]], "symbols": "Ca Ca O O O O Zr Zr O O Ca Ca O O O O Zr Zr O O Ca Ca O O O O Zr Zr O O Ca Ca O O O O Zr Zr O O Ca Ca O O O O Zr Zr O O O O Ba W O O O O Ba W O O O O Ba W O O O O Ba W O O O O Ba W O O O O Ba W O O", "substrate_atoms": 50, "positions_from_the_learned_potential_A": [[2.93, 0.35, 6.76], [5.43, 3.23, 6.76], [3.32, 2.58, 6.58], [5.04, 5.46, 6.58], [1.05, 1.76, 8.1], [1.74, 4.64, 8.1], [0.02, 0.01, 8.52], [2.77, 2.89, 8.52], [4.54, 3.95, 8.94], [3.82, 1.06, 8.94], [2.84, 5.46, 10.57], [5.51, 2.58, 10.57], [2.19, 3.13, 10.56], [0.6, 0.25, 10.56], [3.88, 1.15, 12.09], [4.48, 4.03, 12.09], [2.79, 2.88, 12.54], [0.0, 0.0, 12.54], [1.69, 4.61, 13.0], [1.1, 1.73, 13.0], [2.71, 0.3, 14.54], [0.08, 3.18, 14.54], [3.38, 2.64, 14.54], [4.97, 5.53, 14.54], [1.1, 1.73, 16.09], [1.69, 4.61, 16.09], [0.0, 0.0, 16.54], [2.79, 2.88, 16.54], [4.48, 4.03, 17.0], [3.88, 1.15, 17.0], [2.86, 5.46, 18.54], [5.5, 2.58, 18.54], [2.19, 3.12, 18.54], [0.6, 0.24, 18.54], [3.91, 1.18, 20.04], [4.45, 4.06, 20.04], [2.79, 2.87, 20.54], [5.57, 5.75, 20.54], [1.68, 4.6, 20.98], [1.11, 1.72, 20.99], [2.66, 0.27, 22.58], [0.13, 3.14, 22.64], [3.44, 2.62, 22.53], [4.94, 5.54, 22.54], [1.25, 1.58, 24.02], [1.63, 4.48, 23.97], [5.51, 5.76, 24.5], [2.86, 2.92, 24.46], [4.56, 3.97, 24.9], [3.97, 1.18, 25.06], [2.57, 0.86, 43.82], [0.95, 3.27, 43.82], [4.55, 4.95, 42.89], [1.76, 2.06, 42.82], [3.06, 2.91, 41.89], [0.46, 1.22, 41.89], [0.51, 4.16, 40.78], [3.01, 5.73, 40.78], [4.55, 2.06, 39.81], [1.76, 4.95, 39.77], [0.95, 0.43, 38.78], [2.57, 3.7, 38.78], [5.36, 3.7, 37.75], [3.74, 0.43, 37.76], [1.76, 2.06, 36.73], [4.55, 4.95, 36.76], [0.2, 5.76, 35.74], [3.32, 4.14, 35.75], [3.32, 1.25, 34.67], [0.2, 2.87, 34.67], [1.76, 4.95, 33.68], [4.55, 2.06, 33.65], [3.74, 3.31, 32.66], [5.36, 0.81, 32.66], [2.57, 0.82, 31.63], [0.95, 3.31, 31.63], [4.53, 4.96, 30.67], [1.78, 2.07, 30.65], [3.04, 2.82, 29.62], [0.58, 1.25, 29.61], [0.56, 4.12, 28.72], [3.15, 5.58, 28.34], [4.66, 2.08, 27.47], [1.76, 4.77, 27.6], [0.86, 0.15, 26.57], [2.28, 3.34, 26.64]], "relaxed_positions_A": [[2.93, 0.35, 6.76], [5.43, 3.23, 6.76], [3.32, 2.58, 6.58], [5.04, 5.46, 6.58], [1.05, 1.76, 8.1], [1.74, 4.64, 8.1], [0.02, 0.01, 8.52], [2.77, 2.89, 8.52], [4.54, 3.95, 8.94], [3.82, 1.06, 8.94], [2.84, 5.46, 10.57], [5.51, 2.58, 10.57], [2.19, 3.13, 10.56], [0.6, 0.25, 10.56], [3.88, 1.15, 12.09], [4.48, 4.03, 12.09], [2.79, 2.88, 12.54], [0.0, 0.0, 12.54], [1.69, 4.61, 13.0], [1.1, 1.73, 13.0], [2.71, 0.3, 14.54], [0.08, 3.18, 14.54], [3.38, 2.64, 14.54], [4.97, 5.53, 14.54], [1.1, 1.73, 16.09], [1.69, 4.61, 16.09], [0.0, 0.0, 16.54], [2.79, 2.88, 16.54], [4.48, 4.03, 17.0], [3.88, 1.15, 17.0], [2.86, 5.46, 18.54], [5.5, 2.58, 18.54], [2.19, 3.12, 18.54], [0.6, 0.24, 18.54], [3.9, 1.17, 20.06], [4.45, 4.05, 20.05], [2.79, 2.87, 20.53], [5.57, 5.75, 20.53], [1.67, 4.6, 20.99], [1.12, 1.71, 21.01], [2.65, 0.28, 22.57], [0.13, 3.14, 22.62], [3.44, 2.63, 22.53], [4.94, 5.54, 22.55], [1.24, 1.59, 24.03], [1.63, 4.49, 23.98], [5.51, 5.76, 24.49], [2.85, 2.92, 24.46], [4.56, 3.96, 24.96], [3.97, 1.18, 25.08], [2.59, 0.89, 43.8], [0.97, 3.31, 43.8], [4.56, 4.99, 42.88], [1.78, 2.1, 42.8], [3.08, 2.95, 41.87], [0.48, 1.26, 41.87], [0.53, 4.2, 40.76], [3.03, 5.77, 40.76], [4.57, 2.1, 39.79], [1.78, 4.98, 39.76], [0.97, 0.47, 38.77], [2.59, 3.73, 38.77], [5.38, 3.74, 37.74], [3.76, 0.47, 37.74], [1.78, 2.1, 36.72], [4.57, 4.98, 36.75], [0.22, 5.79, 35.73], [3.34, 4.17, 35.73], [3.34, 1.29, 34.65], [0.22, 2.91, 34.65], [1.78, 4.98, 33.66], [4.56, 2.1, 33.64], [3.76, 3.35, 32.64], [5.37, 0.85, 32.65], [2.59, 0.85, 31.62], [0.97, 3.35, 31.62], [4.55, 5.01, 30.62], [1.8, 2.11, 30.62], [3.09, 2.85, 29.61], [0.61, 1.28, 29.58], [0.63, 4.15, 28.76], [3.2, 5.61, 28.32], [4.71, 2.15, 27.39], [1.79, 4.8, 27.59], [0.86, 0.16, 26.57], [2.27, 3.36, 26.64]], "largest_force_eV_per_A": 0.037}, "notes_on_the_results": {"warnings": ["In the joined cell, through much of the slab of BaWO₄, some distances between neighbours have changed by about 0.3 Å beyond any strain, so it may no longer have the structure that is named."]}, "run_times": ["structure search with the learned potential PET-MAD and D3 (86 atoms): 240 s on 16 vCPUs (AMD EPYC).", "r²SCAN+rVV10 potentials and edges of a bulk crystal in our DFT code, 2 runs (12 to 20 atoms): 6 s each on 16 vCPUs (AMD EPYC).", "HSE06 band edges of a bulk crystal in our DFT code (20 atoms): 22 s on 60 vCPUs (AMD EPYC).", "HSE06 band edges of a bulk crystal in our DFT code (12 atoms): 25 s on 16 vCPUs (Intel Xeon).", "r²SCAN+rVV10 relaxation of a slab in our DFT code, 5 runs (36 to 86 atoms): 57 to 694 s each on 16 vCPUs (AMD EPYC, Intel Xeon).", "r²SCAN+rVV10 single point of a slab in our DFT code, 5 runs (36 to 86 atoms): 15 to 131 s each on 16 vCPUs (AMD EPYC, Intel Xeon)."]}